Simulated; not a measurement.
{"property": "how strain changes a point defect's energies", "host": "wurtzite GaN", "formula": "GaN", "defect": "Li on a site of Ga paired with an interstitial F", "symbol": "Li_Ga–F_i", "method": "Plane-wave PAW DFT, in a supercell of 300 sites with one k-point at Γ, Gaussian smearing of 0.01 eV and no symmetry, at 0 K and without vibrations, dispersion or spin–orbit coupling. Each charge starts from its own lowest site, structure and spin, which a search of many sites, rebonded shapes and random moves had found in r²SCAN and HSE06, without strain and with an older build. HSE06 relaxed the atoms to 0.005 eV/Å without strain, and to 0.01 at each strain of the series. DD-r²SCAN and r²SCAN each moved the atoms again, without strain. Each method has its own lattice and elastic constants, and its cutoff's middle is 510 eV in HSE06, 570 eV in DD-r²SCAN and 570 eV in r²SCAN. DD-r²SCAN is a dielectric-dependent global hybrid on r²SCAN, whose 18.4% of exact exchange is the inverse of r²SCAN's optical permittivity. G₀W₀ gives only the slope of the host's gap, on r²SCAN's orbitals and lattice and among 6×6×2 k-points, and warned that its gap or screening isn't converged. Each relaxed cell was searched for lower electronic states, with an open shell's net spin held. A strained one starts from the unstrained structure and magnetic order, so another form may come lower under strain. Dipoles come from the stress less the perfect supercell's, averaged over the defect's own symmetry. Charged formation energies have Kumagai and Oba's correction, with r²SCAN's static permittivity and its slope in the strain. Their dipoles take the band edge's own slope, in place of the program's estimated offset.", "known_error": "Against measurements, and as a share of their mean size, HSE06 missed the volumes of 12 dopants in Si, Ge, GaAs and diamond by 20% on average, the pressure shifts of 16 levels in Si, Ge, GaAs and InP by 19%, and the traceless dipoles of 6 defects in Si and diamond by 26%, with every clear sign right. Most of those levels' shifts are largely the band's own. No other host was checked, and so no oxide or nitride.", "definitions": "Strain and stress are positive in tension. The conventional cell's a lies along x and its b in the plane of x and y, and tensors are listed as xx, yy, zz, yz, xz and xy. The elastic dipole is minus the formation energy's slope in the strain, with the atoms' chemical potentials fixed. The relaxation volume is that energy's slope in the pressure, where 1 Å³ is 6.24 meV/GPa. It's the crystal's change of volume at a fixed number of sites. An atom's listed neighbours are only its nearest, and may leave out bonds that are over about a tenth longer. A charged defect's values depend on where its electrons go, and have the Fermi level tied to the valence band's top unless they name the conduction band. Where a strain splits either edge, dipoles and slopes take its mean, while the series takes the highest valence state and the lowest conduction one. Under biaxial strain the crystal is a film on the named plane with a free face, and under uniaxial stress a bar along the named direction with free sides, both by linear elasticity. Slopes are for the printed orientation under each equivalent plane or direction. The series takes at each sign the one that lowers the energy most, as if the defect could turn. Each charge is oriented and turned by itself, so the difference of two charges' printed slopes needn't be a level's. The values hold only for the printed form and its copies under the host's symmetry. Any form on an unlike site or along an unlike bond (basal instead of along c, or the reverse) wasn't strained, though it can lie close in energy and have slopes of the other sign.", "notes": ["At the charge -3: In the search this pair lay above its separated parts at every Fermi level, so it isn't bound, and would last only while they can't move.", "By the search it can also take the charge 0 and +1, at which it wasn't strained."], "host_crystal": {"space_group": "P6_3mc", "a_b_c_Å": {"HSE06": [3.185, 3.185, 5.178], "DD-r²SCAN": [3.171, 3.171, 5.157], "r²SCAN": [3.184, 3.184, 5.184]}, "volume_per_atom_Å3": {"HSE06": 11.37, "DD-r²SCAN": 11.23, "r²SCAN": 11.38}, "bulk_modulus_GPa": {"HSE06": 199, "DD-r²SCAN": 209, "r²SCAN": 196}, "elastic_constants_in_HSE06_GPa": {"C11": 368, "C12": 134, "C13": 96, "C33": 402, "C44": 101, "C66": 117}, "band_gap_eV": {"HSE06": 3.22, "DD-r²SCAN": 3.81, "r²SCAN": 2.37}, "gap_under_pressure_meV_per_GPa": {"HSE06": 38.6, "DD-r²SCAN": 37.6, "r²SCAN": 35.7, "G₀W₀": 46.2}, "dipole_to_add_per_unit_charge_for_the_conduction_band_in_HSE06_eV": [5.9, 5.9, 11.2, 0.0, 0.0, 0.0]}, "states": [{"charge": -1, "net_spin_μB": 0, "structure_in_HSE06": {"point_group_within_0.1_Å": "m", "in_words": "One Li has 1 F at 1.73 Å and 3 N at 1.96 to 2.03 Å, and lies 0.70 Å from a site of Ga, which in the perfect crystal has 4 neighbours at a mean 1.95 Å. One F lies between the sites, with 1 N at 1.43 Å and 1 Li at 1.73 Å. The host's other largest moves are N by 0.43 Å.", "nearest_atoms_Å": ["F -0.16 0.09 0.85", "Li 0.16 -0.09 -0.85", "N 0.14 -0.08 2.24", "N 0.15 -2.05 -0.87", "N 1.85 0.90 -0.87", "N -1.60 0.92 -0.93"]}, "Bader_charges_and_volumes_in_HSE06": "Li +0.87 e and 2.6 Å³; F -0.49 e and 10.2 Å³; the perfect host's Ga +1.69 e and 9.1 Å³; the perfect host's N -1.69 e and 13.7 Å³", "elastic_dipole_eV": {"HSE06": [7.6, 6.9, 19.7, 0.3, -0.5, -0.6], "DD-r²SCAN": [7.7, 6.9, 19.9, 0.2, -0.4, -0.7], "r²SCAN": [7.3, 6.4, 18.5, 0.3, -0.5, -0.8]}, "relaxation_volume_Å3": {"HSE06": 9.2, "DD-r²SCAN": 8.9, "r²SCAN": 8.8}, "relaxation_volume_with_the_Fermi_level_at_the_conduction_band_Å3": {"HSE06": 3.0, "DD-r²SCAN": 2.8, "r²SCAN": 3.0}, "slopes_of_the_formation_energy": {"meV_per_%_of_biaxial_strain": {"(0 0 1)": {"HSE06": -50, "DD-r²SCAN": -49, "r²SCAN": -50}}, "meV_per_%_of_strain_under_uniaxial_stress": {"[1 0 0], [0 1 0]": {"HSE06": -22, "DD-r²SCAN": -22, "r²SCAN": -23}, "[1 1 0]": {"HSE06": -8, "DD-r²SCAN": -6, "r²SCAN": -5}}}}, {"charge": -2, "net_spin_μB": 1, "structure_in_HSE06": {"point_group_within_0.04_Å": "m", "in_words": "One F lies between the sites, with 1 Li at 1.76 Å. One Li has 1 F at 1.76 Å and 3 N at 2.01 to 2.06 Å, and lies 0.38 Å from a site of Ga, which in the perfect crystal has 4 neighbours at a mean 1.95 Å. The host's other largest moves are N by 0.55 Å. The largest moments, in μB, are 0.70 on N.", "nearest_atoms_Å": ["F 0.00 0.63 0.61", "Li 0.00 -0.63 -0.61", "N 0.00 -2.62 -0.90", "N 1.81 0.26 -1.04", "N -1.81 0.26 -1.04", "N 0.00 -0.81 2.26"]}, "Bader_charges_and_volumes_in_HSE06": "F -0.84 e and 9.9 Å³; Li +0.88 e and 2.9 Å³", "elastic_dipole_eV": {"HSE06": [10.9, 9.0, 19.7, 1.4, 0.0, 0.0], "DD-r²SCAN": [11.1, 9.1, 20.1, 1.5, 0.0, 0.0], "r²SCAN": [10.1, 8.1, 18.9, 1.5, 0.0, 0.0]}, "relaxation_volume_Å3": {"HSE06": 10.6, "DD-r²SCAN": 10.3, "r²SCAN": 10.1}, "relaxation_volume_with_the_Fermi_level_at_the_conduction_band_Å3": {"HSE06": -1.7, "DD-r²SCAN": -1.7, "r²SCAN": -1.3}, "slopes_of_the_formation_energy": {"meV_per_%_of_biaxial_strain": {"(0 0 1)": {"HSE06": -104, "DD-r²SCAN": -105, "r²SCAN": -93}}, "meV_per_%_of_strain_under_uniaxial_stress": {"[1 0 0]": {"HSE06": -48, "DD-r²SCAN": -49, "r²SCAN": -45}, "[1 1 0], [0 1 0]": {"HSE06": -29, "DD-r²SCAN": -29, "r²SCAN": -25}}}}, {"charge": -3, "net_spin_μB": 0, "structure_in_HSE06": {"point_group_within_0.1_Å": "m", "in_words": "One F lies between the sites, with 1 Li at 1.79 Å and 2 Ga at 1.97 Å. One Li has 1 F at 1.79 Å and 3 N at 2.06 to 2.17 Å, and lies on a site of Ga, which in the perfect crystal has 4 neighbours at a mean 1.95 Å. The host's other largest moves are N by 0.33 Å.", "nearest_atoms_Å": ["F 0.00 0.82 0.37", "Li 0.00 -0.82 -0.37", "Ga 1.55 1.82 -0.34", "Ga -1.55 1.82 -0.34", "N 0.00 -2.78 -0.99", "N 1.82 0.11 -1.11", "N -1.82 0.11 -1.11", "N 0.00 -0.96 1.93"]}, "Bader_charges_and_volumes_in_HSE06": "F -0.87 e and 8.9 Å³; Li +0.88 e and 3.0 Å³", "elastic_dipole_eV": {"HSE06": [13.0, 11.7, 20.8, -0.6, 0.0, 0.0], "DD-r²SCAN": [13.0, 11.9, 21.3, -0.6, 0.0, 0.0], "r²SCAN": [11.6, 10.5, 20.2, -0.6, 0.0, 0.0]}, "relaxation_volume_Å3": {"HSE06": 12.2, "DD-r²SCAN": 11.8, "r²SCAN": 11.5}, "relaxation_volume_with_the_Fermi_level_at_the_conduction_band_Å3": {"HSE06": -6.3, "DD-r²SCAN": -6.3, "r²SCAN": -5.6}, "slopes_of_the_formation_energy": {"meV_per_%_of_biaxial_strain": {"(0 0 1)": {"HSE06": -148, "DD-r²SCAN": -145, "r²SCAN": -126}}, "meV_per_%_of_strain_under_uniaxial_stress": {"[1 0 0]": {"HSE06": -58, "DD-r²SCAN": -57, "r²SCAN": -50}, "[1 1 0], [0 1 0]": {"HSE06": -46, "DD-r²SCAN": -45, "r²SCAN": -39}}}}], "levels": [{"transition": "(-1/-2)", "above_the_valence_band_eV": {"HSE06": 2.16, "DD-r²SCAN": 2.14, "r²SCAN": 1.37}, "growth_of_its_distance_from_the_valence_band_meV_per_GPa": {"HSE06": 9, "DD-r²SCAN": 9, "r²SCAN": 8}, "growth_of_its_distance_from_the_conduction_band_meV_per_GPa": {"HSE06": 30, "DD-r²SCAN": 28, "r²SCAN": 27}}, {"transition": "(-2/-3)", "above_the_valence_band_eV": {"HSE06": 2.38, "DD-r²SCAN": 2.66, "r²SCAN": 1.86}, "growth_of_its_distance_from_the_valence_band_meV_per_GPa": {"HSE06": 10, "DD-r²SCAN": 9, "r²SCAN": 9}, "growth_of_its_distance_from_the_conduction_band_meV_per_GPa": {"HSE06": 29, "DD-r²SCAN": 28, "r²SCAN": 27}}], "agreement_of_the_methods": "Each of the defect's volumes and slopes has 3 methods. Of the 18 that aren't close to zero, they agree on every sign, and their range is a median 9% of the largest size. They agree on the order of the charges' volumes.", "series_in_HSE06": {"hydrostatic_pressure": {"volume_change_%": [-1.5, 0.0, 1.5], "pressure_GPa": [3.09, 0.0, -2.88], "band_gap_eV": [3.341, 3.225, 3.11], "charge_-1": {"change_in_formation_energy_meV": [170, 0, -172], "mean_distance_from_Li_to_its_1_nearest_F_Å": [1.728, 1.734, 1.739], "mean_distance_from_F_to_its_1_nearest_N_Å": [1.432, 1.434, 1.437]}, "charge_-2": {"change_in_formation_energy_meV": [196, 0, -198], "mean_distance_from_F_to_its_1_nearest_Li_Å": [1.754, 1.761, 1.768], "mean_distance_from_Li_to_its_1_nearest_F_Å": [1.754, 1.761, 1.768]}, "charge_-3": {"change_in_formation_energy_meV": [226, 0, -230], "mean_distance_from_F_to_its_1_nearest_Li_Å": [1.785, 1.79, 1.794], "mean_distance_from_Li_to_its_1_nearest_F_Å": [1.785, 1.79, 1.794]}, "(-1/-2)_above_the_valence_band_eV": [2.185, 2.159, 2.133], "(-2/-3)_above_the_valence_band_eV": [2.413, 2.383, 2.352]}, "biaxial_strain_on_(0 0 1)": {"strain_%": [-2.0, -1.0, 0.0, 1.0, 2.0], "stress_GPa": [-9.77, -4.71, 0.0, 4.37, 8.4], "volume_change_per_unit_strain": 1.52, "band_gap_eV": [3.321, 3.282, 3.225, 3.094, 2.944], "rise_of_the_valence_top_beyond_its_mean_slope_meV": [15, 4, 0, 62, 137], "charge_-1": {"change_in_formation_energy_meV": [46, 36, 0, -121, -274], "mean_distance_from_Li_to_its_1_nearest_F_Å": [1.727, 1.73, 1.734, 1.737, 1.741], "mean_distance_from_F_to_its_1_nearest_N_Å": [1.426, 1.43, 1.434, 1.439, 1.444]}, "charge_-2": {"change_in_formation_energy_meV": [142, 88, 0, -236, -515], "mean_distance_from_F_to_its_1_nearest_Li_Å": [1.736, 1.747, 1.761, 1.773, 1.786], "mean_distance_from_Li_to_its_1_nearest_F_Å": [1.736, 1.747, 1.761, 1.773, 1.786]}, "charge_-3": {"change_in_formation_energy_meV": [218, 128, 0, -342, -739], "mean_distance_from_F_to_its_1_nearest_Li_Å": [1.771, 1.78, 1.79, 1.798, 1.806], "mean_distance_from_Li_to_its_1_nearest_F_Å": [1.771, 1.78, 1.79, 1.798, 1.806]}, "(-1/-2)_above_the_valence_band_eV": [2.256, 2.211, 2.159, 2.044, 1.918], "(-2/-3)_above_the_valence_band_eV": [2.459, 2.424, 2.383, 2.278, 2.16]}, "uniaxial_stress_along_[1 0 0]_unless_another_is_named": {"strain_%": [-1.0, 0.0, 1.0], "stress_GPa": [-3.15, 0.0, 3.02], "volume_change_per_unit_strain": 0.52, "band_gap_eV": [3.206, 3.225, 3.166], "rise_of_the_valence_top_beyond_its_mean_slope_meV": [39, 0, 36], "charge_-1": {"direction": ["[1 1 0]", null, "[1 0 0]"], "change_in_formation_energy_meV": [-35, 0, -62], "mean_distance_from_Li_to_its_1_nearest_F_Å": [1.734, 1.734, 1.736], "mean_distance_from_F_to_its_1_nearest_N_Å": [1.434, 1.434, 1.436]}, "charge_-2": {"direction": ["[1 1 0]", null, "[1 0 0]"], "change_in_formation_energy_meV": [-52, 0, -123], "mean_distance_from_F_to_its_1_nearest_Li_Å": [1.756, 1.761, 1.763], "mean_distance_from_Li_to_its_1_nearest_F_Å": [1.756, 1.761, 1.763]}, "charge_-3": {"direction": ["[1 1 0]", null, "[1 0 0]"], "change_in_formation_energy_meV": [-73, 0, -168], "mean_distance_from_F_to_its_1_nearest_Li_Å": [1.785, 1.79, 1.79], "mean_distance_from_Li_to_its_1_nearest_F_Å": [1.785, 1.79, 1.79]}, "(-1/-2)_above_the_valence_band_eV": [2.142, 2.159, 2.098], "(-2/-3)_above_the_valence_band_eV": [2.363, 2.383, 2.338]}}, "run_times": ["HSE06 relaxation and search for lower states of the perfect supercell, in the DFT code (300 atoms): 44 s on one H100.", "HSE06 relaxation and search for lower states, in the DFT code, 3 runs (301 atoms): 55 to 73 s each on one H100.", "HSE06 relaxations and searches for lower states under strain of the perfect supercell, in the DFT code, 4 runs (300 atoms): 83 to 145 s each on one H200.", "HSE06 relaxations and searches for lower states under strain, in the DFT code, 3 runs (301 atoms): 360 to 436 s each on one H100.", "DD-r²SCAN relaxation and search for lower states of the perfect supercell, in the DFT code (300 atoms): 58 s on one H200.", "DD-r²SCAN relaxation and search for lower states, in the DFT code, 3 runs (301 atoms): 66 to 75 s each on one H100.", "r²SCAN relaxation and search for lower states of the perfect supercell, in the DFT code (300 atoms): 103 s on 32 vCPUs (AMD EPYC).", "r²SCAN relaxation and search for lower states, in the DFT code, 3 runs (301 atoms): 120 to 175 s each on 32 vCPUs (AMD EPYC, Intel Xeon)."]}